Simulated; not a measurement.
{"material": "Pnma PbCl₂(100) on Fm-3m BaSe(100)", "family": "junctions of semiconductors and insulators", "design": {"substrate": "BaSe", "film": "PbCl2", "fit": 1}, "method": "One abrupt interface between two stoichiometric slabs in vacuum, at 0 K, with the film strained to the substrate. Indices are on the axes of each space group's standard setting. Each crystal was relaxed beforehand in r²SCAN+rVV10 in VASP. The learned potential PET-MAD ranked its faces and endings, and with D3 chose the arrangement, and but for magnetic metals and some other magnets set the film's thinning and inner displacements and each slab's far face, which DFT holds as they are. r²SCAN+rVV10 in our DFT code (PAW, 480 eV, dipole correction) relaxed up to 6 Å on each side of the interface, and the same atoms of each slab alone, for up to three pairs of endings. The values are those of the pair with the highest work of separation less the cost of its two cuts, which is the potential's less what the bare slabs gain in DFT. Band edges are those of the unstrained bulk crystals in HSE06, plus any spin–orbit shift, lined up by the atoms' potentials in each slab's middle, and followed to the interface along any field there. The spin–orbit shifts of PbCl₂ are HSE06's own, on that build. They're how far the whole zone's edges move, against the mean potential, when the coupling is turned on. The spin–orbit shifts of BaSe are from r²SCAN in VASP.", "check_against_measurements": {"summary": "The valence offsets were compared with published measurements on 103 pairs, whatever face was measured, and the conduction offsets on 40, many of them derived from measured gaps. They were 0.91 and 0.93 eV off (root mean square). Half of the valence offsets were within 0.38 eV, but 19 missed by over 1 eV, and the worst by 3.9 eV. Sorted afterwards, those with a face that is said to be made neutral by a partly filled plane, or with a warning of a field, did no better than predicting no change, and those with a gap of over 6 eV were about 1.2 eV off. The work and the dipole are unchecked. About a fifth of the library was added after this comparison: most of its magnets, ordered alloys and semimetals, every crystal of over 24 atoms, and those with Pr, Nd or a noble gas.", "properties": {"valence offset": {"bar": "missed, with a mean error in a change of 0.92 eV, against a bar of 0.35 and 1.76 for predicting no change", "least_change_taken_as_resolved": "0.95 eV"}, "conduction offset": {"bar": "missed, with a mean error in a change of 0.70 eV, against a bar of 0.35 and 1.42 for predicting no change", "least_change_taken_as_resolved": "0.95 eV"}}}, "known_limit": "Our DFT code often warns that a k-mesh, which is shifted off Γ, lacks the crystal's symmetry. For 107 bulk crystals with that warning, the HSE06 gaps were within 0.1 eV of VASP's. Its effect on the slabs is untested.", "warnings": ["Nothing tests how far the two crystals would react in time, or whether this interface could be grown. Other faces, endings or oxygen contents can give very different values."], "caution": "Some of these results are doubtful; see the notes after them.", "substrate": {"formula": "BaSe", "space_group": "Fm-3m", "lattice_lengths_A": [6.609, 6.609, 6.609], "face": "(100)", "cells_in_the_ending": 1, "outer_planes_before_relaxing": "BaSe, BaSe at 3.3 Å", "on_the_relaxed_bare_face": "each element's outermost atom lies at a depth of 0.0 Å for Se and 0.0 Å for Ba", "hse06_gap_eV": 2.67, "r2scan_rvv10_gap_without_spin_orbit_coupling_eV": 2.31, "spin_orbit_coupling_included": true, "bare_ionisation_energy_eV": 4.77, "bare_electron_affinity_eV": 2.11}, "film": {"formula": "PbCl2", "space_group": "Pnma", "lattice_lengths_A": [7.567, 4.524, 9.055], "face": "(100)", "cells_in_the_ending": 1, "outer_planes_before_relaxing": "Cl, Cl at 1.2 Å, Pb₂ at 2.1 Å, Cl at 2.9 Å", "on_the_relaxed_bare_face": "each element's outermost atom lies at a depth of 0.0 Å for Cl and 1.5 Å for Pb", "note": "The lattice lengths are the unstrained crystal's, and the bare levels the strained film's.", "hse06_gap_eV": 4.14, "r2scan_rvv10_gap_without_spin_orbit_coupling_eV": 4.26, "spin_orbit_coupling_included": true, "bare_ionisation_energy_eV": 8.11, "bare_electron_affinity_eV": 3.97}, "fit": "1 cell of PbCl₂(100) on 2 of BaSe(100), with [010] along [011], in 43.7 Å² and 54 atoms; the film is strained by +3.3% and +3.2% in the plane and −3.2% along its normal", "values": {"valence_offset_eV": -0.91, "conduction_offset_eV": 0.57, "work_of_separation_J_per_m2": 0.56, "shortest_distance_across_A": 2.95, "interface_dipole_eV": 2.43, "alignment": "straddling (type I), with the lower conduction edge in BaSe and the higher valence edge in BaSe"}, "standard_errors": {}, "definitions": {"valence_offset_eV": "The film's valence edge less the substrate's.", "conduction_offset_eV": "The film's conduction edge less the substrate's.", "work_of_separation_J_per_m2": "The energy to part the interface into two relaxed slabs, with the film still strained.", "shortest_distance_across_A": "The shortest distance between an atom of the substrate and one of the film.", "interface_dipole_eV": "How far joining raises the film's levels against the substrate's, from where a common vacuum level puts them."}, "search": ["the learned potential PET-MAD, with D3's dispersion, relaxed 32 placings of 2 pairs of endings, and has a work of separation of 0.56 J/m² for this one", "BaSe ends, before relaxing and in one cell of its face, in BaSe, BaSe at 3.3 Å", "PbCl₂ ends, before relaxing and in one cell of its face, in Cl, Cl at 1.2 Å, Pb₂ at 2.1 Å, Cl at 2.9 Å"], "other_endings": ["in the same DFT with PbCl₂ ending in Cl, Pb at 0.9 Å, Cl at 2.5 Å, Cl at 2.9 Å (the cut goes through a plane of Pb₂, and leaves it partly filled, with Pb), which ranks 0.21 J/m² behind: valence offset −1.37 eV, conduction offset +0.10 eV, dipole +1.76 eV and work of separation 0.34 J/m², with a bare ionisation energy of 7.90 eV for PbCl₂ and Cl–Ba nearest across (its joined cell's furthest atom, of Cl, moved 1.10 Å)"], "bonding": "shortest distance across 2.95 Å (Cl–Ba, the film's atom first); contacts within 1.17 times their covalent radii and 0.7 Å of both atoms' shortest: Cl–Ba 4.6 per nm² at 2.95–3.03 Å, Pb–Se 2.3 per nm² at 3.00 Å", "structure": {"cell_A": [[4.673, 0.0, 0.0], [0.0, 9.347, 0.0], [0.0, 0.0, 50.4]], "symbols": "Ba Se Ba Se Ba Se Ba Se Ba Se Ba Se Ba Se Ba Se Ba Se Ba Se Ba Se Ba Se Cl Cl Pb Pb Cl Cl Cl Cl Pb Pb Cl Cl Cl Cl Pb Pb Cl Cl Cl Cl Pb Pb Cl Cl Cl Cl Pb Pb Cl Cl", "substrate_atoms": 24, "positions_from_the_learned_potential_A": [[2.34, 2.34, 6.73], [0.0, 0.01, 6.71], [0.0, 0.01, 9.96], [2.34, 2.34, 9.97], [2.34, 2.34, 13.28], [0.0, 0.0, 13.28], [0.0, 0.0, 16.59], [2.34, 2.34, 16.59], [2.34, 2.33, 19.92], [4.67, 0.02, 19.89], [4.67, 9.29, 23.2], [2.34, 2.33, 23.29], [2.34, 7.01, 6.73], [0.0, 4.68, 6.71], [0.0, 4.68, 9.96], [2.34, 7.02, 9.97], [2.34, 7.01, 13.28], [-0.0, 4.67, 13.28], [-0.0, 4.67, 16.59], [2.34, 7.01, 16.59], [2.34, 7.02, 19.9], [4.67, 4.66, 19.86], [4.67, 4.75, 23.11], [2.34, 7.02, 23.16], [0.05, 6.85, 43.69], [2.36, 4.12, 42.88], [2.42, 6.92, 42.12], [0.01, 2.72, 41.69], [0.0, 9.2, 41.16], [0.01, 5.13, 40.21], [2.35, 2.19, 39.92], [2.35, 7.57, 39.0], [2.35, 4.49, 38.32], [0.02, 9.17, 38.13], [0.01, 2.92, 37.44], [0.01, 6.82, 36.52], [2.36, 0.47, 36.25], [2.35, 4.37, 35.34], [2.35, 7.47, 34.65], [0.02, 2.8, 34.47], [0.02, 9.05, 33.79], [0.01, 5.15, 32.87], [2.35, 2.14, 32.6], [2.36, 7.59, 31.67], [2.35, 4.49, 30.99], [4.66, 0.09, 30.9], [0.02, 2.99, 30.04], [0.0, 7.24, 28.96], [2.34, 0.56, 28.98], [2.34, 4.91, 28.12], [2.33, 7.59, 27.41], [2.33, 2.47, 26.3], [4.67, 0.29, 26.21], [0.0, 4.04, 25.98]], "relaxed_positions_A": [[2.34, 2.34, 6.73], [0.0, 0.01, 6.71], [0.0, 0.01, 9.96], [2.34, 2.34, 9.97], [2.34, 2.34, 13.28], [0.0, 0.0, 13.28], [0.0, 0.0, 16.59], [2.34, 2.34, 16.59], [2.34, 2.34, 19.9], [4.67, 0.02, 19.9], [4.67, 9.3, 23.21], [2.34, 2.34, 23.3], [2.34, 7.01, 6.73], [0.0, 4.68, 6.71], [0.0, 4.68, 9.96], [2.34, 7.02, 9.97], [2.34, 7.01, 13.28], [0.0, 4.67, 13.28], [0.0, 4.67, 16.59], [2.34, 7.01, 16.59], [2.34, 7.02, 19.89], [4.67, 4.66, 19.87], [4.67, 4.75, 23.13], [2.34, 7.03, 23.19], [0.04, 6.86, 43.66], [2.35, 4.12, 42.85], [2.41, 6.92, 42.1], [0.0, 2.73, 41.66], [-0.01, 9.2, 41.13], [-0.0, 5.14, 40.19], [2.34, 2.2, 39.89], [2.35, 7.58, 38.97], [2.34, 4.49, 38.29], [0.01, 9.17, 38.1], [-0.0, 2.92, 37.41], [0.0, 6.83, 36.5], [2.35, 0.47, 36.22], [2.34, 4.37, 35.31], [2.34, 7.47, 34.62], [0.01, 2.8, 34.44], [0.01, 9.05, 33.76], [0.0, 5.15, 32.84], [2.34, 2.15, 32.57], [2.35, 7.6, 31.64], [2.34, 4.49, 30.96], [4.67, 0.1, 30.86], [0.01, 2.99, 30.03], [0.0, 7.23, 28.96], [2.34, 0.56, 28.98], [2.34, 4.9, 28.12], [2.34, 7.58, 27.41], [2.34, 2.46, 26.3], [4.68, 0.26, 26.22], [0.0, 4.03, 25.99]], "largest_force_eV_per_A": 0.037}, "notes_on_the_results": {"warnings": ["The slab of PbCl₂ carries a field, by which its levels are put 0.14 eV higher at the interface than in its middle. The values are less sure for that.", "The joined cell has rearranged, moving an atom of Cl in PbCl₂ by 3.1 Å, and another search could end elsewhere.", "The comparison with measurements had no search of the whole zone, and took every spin–orbit shift from r²SCAN, so it doesn't test how the edges of PbCl₂ are found here."]}, "run_times": ["structure search with the learned potential PET-MAD and D3 (54 atoms): 140 s on 16 vCPUs (AMD EPYC).", "r²SCAN+rVV10 potentials and edges of a bulk crystal in our DFT code, 2 runs (2 to 12 atoms): 6 to 7 s each on 16 vCPUs (AMD EPYC, Intel Xeon).", "HSE06 band edges of a bulk crystal in our DFT code, 2 runs (2 to 12 atoms): 6 to 9 s each on 16 vCPUs (AMD EPYC).", "r²SCAN+rVV10 relaxation of a slab in our DFT code, 5 runs (24 to 54 atoms): 16 to 74 s each on 16 vCPUs (AMD EPYC).", "r²SCAN+rVV10 single point of a slab in our DFT code, 5 runs (24 to 54 atoms): 16 to 57 s each on 16 vCPUs (AMD EPYC).", "HSE06 band edges of BaSe, at listed points and over the zone, in our DFT code (2 atoms): 10 s on 16 vCPUs (AMD EPYC).", "HSE06 band edges of PbCl₂, at listed points and over the zone, in our DFT code (12 atoms): 16 s on 16 vCPUs (AMD EPYC).", "HSE06 band edges of PbCl₂ over the zone, without and with spin–orbit coupling, each started from r²SCAN, in our DFT code (12 atoms): 79 s on 16 vCPUs (Intel Xeon)."]}